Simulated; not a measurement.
{"material": "Pnma BiF₃(100) on Pnma GaO₂H(100)", "family": "junctions of semiconductors and insulators", "design": {"substrate": "GaO2H", "film": "BiF3", "fit": 1}, "method": "One abrupt interface between two stoichiometric slabs in vacuum, at 0 K, with the film strained to the substrate. Indices are on the axes of each space group's standard setting. Each crystal was relaxed beforehand in r²SCAN+rVV10 in VASP. The learned potential PET-MAD ranked its faces and endings, and with D3 chose the arrangement, and but for magnetic metals and some other magnets set the film's thinning and inner displacements and each slab's far face, which DFT holds as they are. r²SCAN+rVV10 in our DFT code (PAW, 480 eV, dipole correction) relaxed up to 6 Å on each side of the interface, and the same atoms of each slab alone, for up to three pairs of endings. The values are those of the pair with the highest work of separation less the cost of its two cuts, which is the potential's less what the bare slabs gain in DFT. Band edges are those of the unstrained bulk crystals in HSE06, plus any spin–orbit shift, lined up by the atoms' potentials in each slab's middle, and followed to the interface along any field there. The spin–orbit shifts of BiF₃ are HSE06's own, on that build. They're how far the whole zone's edges move, against the mean potential, when the coupling is turned on. The spin–orbit shifts of GaO₂H are from r²SCAN in VASP.", "check_against_measurements": {"summary": "The valence offsets were compared with published measurements on 103 pairs, whatever face was measured, and the conduction offsets on 40, many of them derived from measured gaps. They were 0.91 and 0.93 eV off (root mean square). Half of the valence offsets were within 0.38 eV, but 19 missed by over 1 eV, and the worst by 3.9 eV. Sorted afterwards, those with a face that is said to be made neutral by a partly filled plane, or with a warning of a field, did no better than predicting no change, and those with a gap of over 6 eV were about 1.2 eV off. The work and the dipole are unchecked. About a fifth of the library was added after this comparison: most of its magnets, ordered alloys and semimetals, every crystal of over 24 atoms, and those with Pr, Nd or a noble gas.", "properties": {"valence offset": {"bar": "missed, with a mean error in a change of 0.92 eV, against a bar of 0.35 and 1.76 for predicting no change", "least_change_taken_as_resolved": "0.95 eV"}, "conduction offset": {"bar": "missed, with a mean error in a change of 0.70 eV, against a bar of 0.35 and 1.42 for predicting no change", "least_change_taken_as_resolved": "0.95 eV"}}}, "warnings": ["Nothing tests how far the two crystals would react in time, or whether this interface could be grown. Other faces, endings or oxygen contents can give very different values."], "caution": "Some of these results are doubtful; see the notes after them.", "substrate": {"formula": "GaO2H", "space_group": "Pnma", "lattice_lengths_A": [9.763, 2.968, 4.479], "face": "(100)", "cells_in_the_ending": 1, "outer_planes_before_relaxing": "O, H at 0.3 Å, Ga at 0.8 Å, O at 1.3 Å", "on_the_relaxed_bare_face": "each element's outermost atom lies at a depth of 0.0 Å for O, 0.1 Å for H and 1.0 Å for Ga", "hse06_gap_eV": 5.52, "r2scan_rvv10_gap_without_spin_orbit_coupling_eV": 4.35, "spin_orbit_coupling_included": true, "bare_ionisation_energy_eV": 8.71, "bare_electron_affinity_eV": 3.18}, "film": {"formula": "BiF3", "space_group": "Pnma", "lattice_lengths_A": [6.781, 7.146, 4.369], "face": "(100)", "cells_in_the_ending": 1, "outer_planes_before_relaxing": "F, BiF₂ at 1.1 Å, BiF₂ at 2.5 Å (the cut goes through a plane of F₂, and leaves it partly filled, with F)", "on_the_relaxed_bare_face": "each element's outermost atom lies at a depth of 0.0 Å for F and 1.1 Å for Bi", "note": "The lattice lengths are the unstrained crystal's, and the bare levels the strained film's.", "hse06_gap_eV": 5.42, "r2scan_rvv10_gap_without_spin_orbit_coupling_eV": 5.67, "spin_orbit_coupling_included": true, "bare_ionisation_energy_eV": 9.35, "bare_electron_affinity_eV": 3.93}, "fit": "2 cells of BiF₃(100) on 5 of GaO₂H(100), with [001] along [001], in 66.5 Å² and 256 atoms; the film is strained by +3.8% and +2.5% in the plane and −2.8% along its normal", "values": {"valence_offset_eV": -0.39, "conduction_offset_eV": -0.5, "work_of_separation_J_per_m2": 0.69, "shortest_distance_across_A": 2.03, "interface_dipole_eV": 0.25, "alignment": "staggered (type II), with the lower conduction edge in BiF₃ and the higher valence edge in GaO₂H"}, "standard_errors": {}, "definitions": {"valence_offset_eV": "The film's valence edge less the substrate's.", "conduction_offset_eV": "The film's conduction edge less the substrate's.", "work_of_separation_J_per_m2": "The energy to part the interface into two relaxed slabs, with the film still strained.", "shortest_distance_across_A": "The shortest distance between an atom of the substrate and one of the film.", "interface_dipole_eV": "How far joining raises the film's levels against the substrate's, from where a common vacuum level puts them."}, "search": ["the learned potential PET-MAD, with D3's dispersion, relaxed 32 placings of 2 pairs of endings, and has a work of separation of 0.70 J/m² for this one", "GaO₂H ends, before relaxing and in one cell of its face, in O, H at 0.3 Å, Ga at 0.8 Å, O at 1.3 Å", "BiF₃ ends, before relaxing and in one cell of its face, in F, BiF₂ at 1.1 Å, BiF₂ at 2.5 Å (the cut goes through a plane of F₂, and leaves it partly filled, with F)"], "other_endings": ["in the same DFT with BiF₃ ending in BiF₂, F₂ at 1.1 Å, BiF₂ at 2.1 Å, which ranks 0.16 J/m² behind: valence offset −0.38 eV, conduction offset −0.48 eV, dipole −0.78 eV and work of separation 0.55 J/m², with a bare ionisation energy of 8.30 eV for BiF₃ and F–Ga nearest across (its joined cell's furthest atom, of F, moved 0.83 Å)"], "bonding": "shortest distance across 2.03 Å (F–Ga, the film's atom first); contacts within 1.17 times their covalent radii and 0.7 Å of both atoms' shortest: F–Ga 3.0 per nm² at 2.03–2.04 Å, Bi–O 3.0 per nm² at 2.42–2.44 Å", "structure": {"cell_A": [[0.0, 4.479, 0.0], [-14.84, 0.0, 0.0], [0.0, 0.0, 53.76]], "symbols": "O H Ga O O Ga H O O H Ga O O Ga H O O H Ga O O Ga H O O H Ga O O Ga H O O H Ga O O Ga H O O H Ga O O Ga H O O H Ga O O Ga H O O H Ga O O Ga H O O H Ga O O Ga H O O H Ga O O Ga H O O H Ga O O Ga H O O H Ga O O Ga H O O H Ga O O Ga H O O H Ga O O Ga H O O H Ga O O Ga H O O H Ga O O Ga H O O H Ga O O Ga H O O H Ga O O Ga H O O H Ga O O Ga H O O H Ga O O Ga H O F Bi F F F F Bi F F Bi F F F F Bi F F Bi F F F F Bi F F Bi F F F F Bi F F Bi F F F F Bi F F Bi F F F F Bi F F Bi F F F F Bi F F Bi F F F F Bi F F Bi F F F F Bi F F Bi F F F F Bi F F Bi F F F F Bi F F Bi F F F F Bi F", "substrate_atoms": 160, "positions_from_the_learned_potential_A": [[-11.13, 0.6, 7.03], [-11.13, 1.56, 7.2], [-9.65, 4.25, 8.02], [-11.13, 3.04, 8.4], [-9.65, 0.85, 9.58], [-11.13, 2.0, 10.02], [-9.65, 4.06, 10.55], [-9.65, 3.12, 10.88], [-11.13, 1.35, 11.98], [-11.13, 0.41, 12.33], [-9.65, 2.48, 12.83], [-11.13, 3.61, 13.32], [-9.65, 1.37, 14.43], [-11.13, 0.24, 14.92], [-9.65, 2.65, 15.42], [-9.65, 3.59, 15.77], [-11.13, 0.89, 16.86], [-11.13, 1.83, 17.21], [-9.65, 4.24, 17.71], [-11.13, 3.1, 18.2], [-9.65, 0.86, 19.31], [-11.13, 2.0, 19.8], [-9.65, 4.07, 20.3], [-9.65, 3.13, 20.65], [-11.13, 1.37, 21.76], [-11.13, 0.42, 22.08], [-9.64, 2.49, 22.63], [-11.13, 3.62, 23.06], [-9.67, 1.42, 24.24], [-11.14, 0.21, 24.62], [-9.69, 2.84, 25.35], [-9.65, 3.8, 25.6], [-8.16, 0.6, 7.03], [-8.16, 1.56, 7.2], [-6.68, 4.25, 8.02], [-8.16, 3.04, 8.4], [-6.68, 0.85, 9.58], [-8.16, 2.0, 10.02], [-6.68, 4.06, 10.55], [-6.68, 3.12, 10.88], [-8.16, 1.35, 11.98], [-8.16, 0.41, 12.33], [-6.68, 2.48, 12.83], [-8.16, 3.61, 13.32], [-6.68, 1.37, 14.43], [-8.16, 0.24, 14.92], [-6.68, 2.65, 15.42], [-6.68, 3.59, 15.77], [-8.16, 0.89, 16.86], [-8.16, 1.83, 17.21], [-6.68, 4.24, 17.71], [-8.16, 3.1, 18.2], [-6.68, 0.86, 19.31], [-8.16, 2.0, 19.8], [-6.68, 4.07, 20.3], [-6.68, 3.13, 20.65], [-8.16, 1.36, 21.77], [-8.16, 0.42, 22.13], [-6.68, 2.48, 22.59], [-8.15, 3.63, 23.11], [-6.64, 1.38, 24.19], [-8.16, 0.28, 24.72], [-6.56, 2.7, 25.09], [-6.59, 3.62, 25.49], [-5.19, 0.6, 7.03], [-5.19, 1.56, 7.2], [-3.71, 4.25, 8.02], [-5.2, 3.04, 8.4], [-3.71, 0.85, 9.58], [-5.2, 2.0, 10.02], [-3.71, 4.06, 10.55], [-3.71, 3.12, 10.88], [-5.19, 1.35, 11.98], [-5.19, 0.41, 12.33], [-3.71, 2.48, 12.83], [-5.19, 3.61, 13.32], [-3.71, 1.37, 14.43], [-5.19, 0.24, 14.92], [-3.71, 2.65, 15.42], [-3.71, 3.59, 15.77], [-5.19, 0.89, 16.86], [-5.19, 1.83, 17.21], [-3.71, 4.24, 17.71], [-5.19, 3.1, 18.2], [-3.71, 0.86, 19.31], [-5.19, 2.0, 19.8], [-3.71, 4.07, 20.3], [-3.71, 3.13, 20.65], [-5.21, 1.35, 21.72], [-5.2, 0.41, 22.05], [-3.71, 2.46, 22.59], [-5.18, 3.6, 23.05], [-3.71, 1.38, 24.13], [-5.16, 0.22, 24.59], [-3.73, 3.33, 26.29], [-3.71, 4.16, 25.8], [-2.23, 0.6, 7.03], [-2.22, 1.56, 7.2], [-0.74, 4.25, 8.02], [-2.23, 3.04, 8.4], [-0.74, 0.85, 9.58], [-2.23, 2.0, 10.02], [-0.74, 4.06, 10.55], [-0.74, 3.12, 10.88], [-2.23, 1.35, 11.98], [-2.23, 0.41, 12.33], [-0.74, 2.48, 12.83], [-2.23, 3.61, 13.32], [-0.74, 1.37, 14.43], [-2.23, 0.24, 14.92], [-0.74, 2.65, 15.42], [-0.74, 3.59, 15.77], [-2.23, 0.89, 16.86], [-2.23, 1.83, 17.21], [-0.74, 4.24, 17.71], [-2.23, 3.1, 18.2], [-0.74, 0.86, 19.31], [-2.23, 2.0, 19.8], [-0.74, 4.07, 20.3], [-0.74, 3.13, 20.65], [-2.21, 1.35, 21.73], [-2.22, 0.41, 22.06], [-0.73, 2.49, 22.59], [-2.23, 3.6, 23.06], [-0.78, 1.38, 24.19], [-2.25, 0.22, 24.6], [-0.85, 2.72, 25.11], [-0.81, 3.64, 25.5], [-14.1, 0.6, 7.03], [-14.1, 1.56, 7.2], [-12.61, 4.25, 8.02], [-14.1, 3.04, 8.4], [-12.62, 0.85, 9.58], [-14.1, 2.0, 10.02], [-12.61, 4.06, 10.55], [-12.61, 3.12, 10.88], [-14.1, 1.35, 11.98], [-14.1, 0.41, 12.33], [-12.61, 2.48, 12.83], [-14.1, 3.61, 13.32], [-12.61, 1.37, 14.43], [-14.1, 0.24, 14.92], [-12.61, 2.65, 15.42], [-12.61, 3.59, 15.77], [-14.1, 0.89, 16.86], [-14.1, 1.83, 17.21], [-12.61, 4.24, 17.71], [-14.1, 3.1, 18.2], [-12.61, 0.86, 19.31], [-14.1, 2.0, 19.8], [-12.61, 4.07, 20.3], [-12.61, 3.13, 20.65], [-14.09, 1.36, 21.77], [-14.1, 0.42, 22.12], [-12.62, 2.49, 22.62], [-14.11, 3.63, 23.1], [-12.6, 1.42, 24.23], [-14.1, 0.28, 24.7], [-12.59, 2.84, 25.33], [-12.64, 3.78, 25.6], [-11.05, 1.0, 46.73], [-11.05, 2.74, 45.54], [-8.78, 3.5, 45.44], [-5.89, 3.51, 45.43], [-9.77, 1.33, 44.3], [-12.32, 1.33, 44.29], [-7.34, 0.12, 44.19], [-11.04, 3.35, 43.26], [-7.34, 2.68, 43.16], [-11.04, 1.0, 42.37], [-8.69, 0.23, 42.19], [-5.99, 0.23, 42.2], [-9.71, 2.51, 40.99], [-12.4, 2.51, 41.01], [-7.33, 3.26, 40.76], [-11.08, 0.41, 40.02], [-7.32, 1.09, 39.82], [-11.07, 2.72, 39.09], [-8.68, 3.49, 38.85], [-5.99, 3.46, 38.83], [-9.69, 1.23, 37.7], [-12.39, 1.25, 37.69], [-7.36, 0.48, 37.46], [-11.01, 3.32, 36.72], [-7.39, 2.66, 36.52], [-11.03, 1.02, 35.79], [-8.69, 0.29, 35.53], [-6.0, 0.27, 35.55], [-9.71, 2.51, 34.4], [-12.4, 2.51, 34.42], [-7.33, 3.26, 34.17], [-11.08, 0.41, 33.43], [-7.32, 1.09, 33.23], [-11.07, 2.72, 32.49], [-8.65, 3.5, 32.26], [-5.95, 3.49, 32.26], [-9.68, 1.28, 31.13], [-12.41, 1.26, 31.12], [-7.32, 0.51, 30.9], [-11.07, 3.27, 30.17], [-7.31, 2.65, 29.97], [-11.07, 1.26, 29.2], [-8.68, 0.22, 29.05], [-6.12, 0.24, 28.86], [-9.66, 2.48, 28.02], [-12.46, 2.44, 27.99], [-7.48, 3.28, 27.72], [-7.83, 1.01, 26.59], [-3.63, 1.0, 46.73], [-3.63, 2.74, 45.54], [-1.36, 3.5, 45.44], [-13.31, 3.51, 45.43], [-2.35, 1.33, 44.3], [-4.9, 1.33, 44.29], [-14.76, 0.12, 44.19], [-3.62, 3.35, 43.26], [-14.76, 2.68, 43.16], [-3.62, 1.0, 42.37], [-1.27, 0.23, 42.19], [-13.41, 0.23, 42.2], [-2.29, 2.51, 40.99], [-4.98, 2.51, 41.01], [-14.75, 3.26, 40.76], [-3.66, 0.41, 40.02], [-14.74, 1.09, 39.82], [-3.65, 2.72, 39.09], [-1.26, 3.49, 38.85], [-13.41, 3.46, 38.83], [-2.27, 1.23, 37.7], [-4.97, 1.25, 37.69], [-14.78, 0.48, 37.46], [-3.59, 3.32, 36.72], [-14.81, 2.66, 36.52], [-3.61, 1.02, 35.79], [-1.27, 0.29, 35.53], [-13.42, 0.27, 35.55], [-2.29, 2.51, 34.4], [-4.98, 2.51, 34.42], [-14.75, 3.26, 34.17], [-3.66, 0.41, 33.43], [-14.74, 1.09, 33.23], [-3.65, 2.72, 32.49], [-1.3, 3.49, 32.25], [-13.43, 3.48, 32.26], [-2.28, 1.26, 31.02], [-4.98, 1.26, 31.02], [-14.83, 0.5, 30.89], [-3.65, 3.27, 29.99], [-14.82, 2.63, 29.93], [-3.64, 1.35, 29.0], [-1.18, 0.22, 28.87], [-13.44, 0.21, 29.04], [-2.18, 2.42, 27.72], [-5.09, 2.43, 27.71], [-14.64, 3.28, 27.69], [-14.38, 1.05, 26.58]], "relaxed_positions_A": [[-11.13, 0.6, 7.03], [-11.13, 1.56, 7.2], [-9.65, 4.25, 8.02], [-11.13, 3.04, 8.4], [-9.65, 0.85, 9.58], [-11.13, 2.0, 10.02], [-9.65, 4.06, 10.55], [-9.65, 3.12, 10.88], [-11.13, 1.35, 11.98], [-11.13, 0.41, 12.33], [-9.65, 2.48, 12.83], [-11.13, 3.61, 13.32], [-9.65, 1.37, 14.43], [-11.13, 0.24, 14.92], [-9.65, 2.65, 15.42], [-9.65, 3.59, 15.77], [-11.13, 0.89, 16.86], [-11.13, 1.83, 17.21], [-9.65, 4.24, 17.71], [-11.13, 3.1, 18.2], [-9.65, 0.86, 19.31], [-11.13, 2.0, 19.8], [-9.65, 4.07, 20.3], [-9.65, 3.13, 20.65], [-11.13, 1.37, 21.75], [-11.13, 0.42, 22.06], [-9.64, 2.48, 22.62], [-11.13, 3.61, 23.07], [-9.67, 1.41, 24.23], [-11.13, 0.2, 24.62], [-9.68, 2.83, 25.35], [-9.64, 3.78, 25.59], [-8.16, 0.6, 7.03], [-8.16, 1.56, 7.2], [-6.68, 4.25, 8.02], [-8.16, 3.04, 8.4], [-6.68, 0.85, 9.58], [-8.16, 2.0, 10.02], [-6.68, 4.06, 10.55], [-6.68, 3.12, 10.88], [-8.16, 1.35, 11.98], [-8.16, 0.41, 12.33], [-6.68, 2.48, 12.83], [-8.16, 3.61, 13.32], [-6.68, 1.37, 14.43], [-8.16, 0.24, 14.92], [-6.68, 2.65, 15.42], [-6.68, 3.59, 15.77], [-8.16, 0.89, 16.86], [-8.16, 1.83, 17.21], [-6.68, 4.24, 17.71], [-8.16, 3.1, 18.2], [-6.68, 0.86, 19.31], [-8.16, 2.0, 19.8], [-6.68, 4.07, 20.3], [-6.68, 3.13, 20.65], [-8.16, 1.36, 21.76], [-8.16, 0.42, 22.11], [-6.69, 2.49, 22.59], [-8.16, 3.63, 23.11], [-6.64, 1.37, 24.19], [-8.16, 0.28, 24.71], [-6.57, 2.7, 25.1], [-6.6, 3.63, 25.49], [-5.19, 0.6, 7.03], [-5.19, 1.56, 7.2], [-3.71, 4.25, 8.02], [-5.2, 3.04, 8.4], [-3.71, 0.85, 9.58], [-5.2, 2.0, 10.02], [-3.71, 4.06, 10.55], [-3.71, 3.12, 10.88], [-5.19, 1.35, 11.98], [-5.19, 0.41, 12.33], [-3.71, 2.48, 12.83], [-5.19, 3.61, 13.32], [-3.71, 1.37, 14.43], [-5.19, 0.24, 14.92], [-3.71, 2.65, 15.42], [-3.71, 3.59, 15.77], [-5.19, 0.89, 16.86], [-5.19, 1.83, 17.21], [-3.71, 4.24, 17.71], [-5.19, 3.1, 18.2], [-3.71, 0.86, 19.31], [-5.19, 2.0, 19.8], [-3.71, 4.07, 20.3], [-3.71, 3.13, 20.65], [-5.21, 1.36, 21.72], [-5.2, 0.41, 22.04], [-3.71, 2.47, 22.59], [-5.19, 3.59, 23.07], [-3.71, 1.37, 24.12], [-5.16, 0.22, 24.6], [-3.72, 3.32, 26.29], [-3.71, 4.16, 25.8], [-2.23, 0.6, 7.03], [-2.22, 1.56, 7.2], [-0.74, 4.25, 8.02], [-2.23, 3.04, 8.4], [-0.74, 0.85, 9.58], [-2.23, 2.0, 10.02], [-0.74, 4.06, 10.55], [-0.74, 3.12, 10.88], [-2.23, 1.35, 11.98], [-2.23, 0.41, 12.33], [-0.74, 2.48, 12.83], [-2.23, 3.61, 13.32], [-0.74, 1.37, 14.43], [-2.23, 0.24, 14.92], [-0.74, 2.65, 15.42], [-0.74, 3.59, 15.77], [-2.23, 0.89, 16.86], [-2.23, 1.83, 17.21], [-0.74, 4.24, 17.71], [-2.23, 3.1, 18.2], [-0.74, 0.86, 19.31], [-2.23, 2.0, 19.8], [-0.74, 4.07, 20.3], [-0.74, 3.13, 20.65], [-2.22, 1.36, 21.72], [-2.22, 0.42, 22.04], [-0.74, 2.49, 22.59], [-2.23, 3.6, 23.07], [-0.78, 1.38, 24.19], [-2.26, 0.22, 24.6], [-0.85, 2.72, 25.11], [-0.81, 3.64, 25.5], [-14.1, 0.6, 7.03], [-14.1, 1.56, 7.2], [-12.61, 4.25, 8.02], [-14.1, 3.04, 8.4], [-12.62, 0.85, 9.58], [-14.1, 2.0, 10.02], [-12.61, 4.06, 10.55], [-12.61, 3.12, 10.88], [-14.1, 1.35, 11.98], [-14.1, 0.41, 12.33], [-12.61, 2.48, 12.83], [-14.1, 3.61, 13.32], [-12.61, 1.37, 14.43], [-14.1, 0.24, 14.92], [-12.61, 2.65, 15.42], [-12.61, 3.59, 15.77], [-14.1, 0.89, 16.86], [-14.1, 1.83, 17.21], [-12.61, 4.24, 17.71], [-14.1, 3.1, 18.2], [-12.61, 0.86, 19.31], [-14.1, 2.0, 19.8], [-12.61, 4.07, 20.3], [-12.61, 3.13, 20.65], [-14.1, 1.36, 21.76], [-14.1, 0.42, 22.11], [-12.62, 2.48, 22.62], [-14.1, 3.63, 23.1], [-12.59, 1.41, 24.22], [-14.1, 0.28, 24.7], [-12.59, 2.82, 25.32], [-12.63, 3.77, 25.59], [-11.06, 0.99, 46.71], [-11.06, 2.73, 45.52], [-8.79, 3.49, 45.42], [-5.9, 3.5, 45.41], [-9.78, 1.32, 44.28], [-12.33, 1.32, 44.27], [-7.35, 0.11, 44.17], [-11.04, 3.34, 43.25], [-7.35, 2.67, 43.15], [-11.05, 0.99, 42.35], [-8.7, 0.22, 42.17], [-6.0, 0.22, 42.18], [-9.72, 2.5, 40.97], [-12.41, 2.5, 40.99], [-7.33, 3.26, 40.74], [-11.09, 0.4, 40.0], [-7.33, 1.08, 39.8], [-11.08, 2.71, 39.07], [-8.69, 3.48, 38.83], [-6.0, 3.45, 38.81], [-9.7, 1.22, 37.68], [-12.4, 1.24, 37.67], [-7.37, 0.47, 37.44], [-11.02, 3.31, 36.7], [-7.4, 2.65, 36.51], [-11.04, 1.01, 35.77], [-8.69, 0.28, 35.52], [-6.01, 0.26, 35.53], [-9.72, 2.5, 34.38], [-12.41, 2.5, 34.4], [-7.33, 3.26, 34.15], [-11.09, 0.4, 33.41], [-7.33, 1.08, 33.21], [-11.08, 2.71, 32.48], [-8.66, 3.49, 32.25], [-5.96, 3.48, 32.25], [-9.7, 1.27, 31.11], [-12.41, 1.25, 31.11], [-7.32, 0.49, 30.88], [-11.06, 3.26, 30.17], [-7.32, 2.63, 29.96], [-11.07, 1.25, 29.19], [-8.69, 0.19, 29.06], [-6.13, 0.23, 28.86], [-9.66, 2.45, 28.03], [-12.48, 2.44, 28.0], [-7.5, 3.26, 27.71], [-7.84, 1.02, 26.58], [-3.64, 0.99, 46.71], [-3.64, 2.73, 45.52], [-1.37, 3.49, 45.42], [-13.32, 3.5, 45.41], [-2.36, 1.32, 44.28], [-4.91, 1.32, 44.27], [-14.77, 0.11, 44.17], [-3.62, 3.34, 43.25], [-14.77, 2.67, 43.15], [-3.63, 0.99, 42.35], [-1.28, 0.22, 42.17], [-13.42, 0.22, 42.18], [-2.3, 2.5, 40.97], [-4.99, 2.5, 40.99], [-14.75, 3.26, 40.74], [-3.67, 0.4, 40.0], [-14.75, 1.08, 39.8], [-3.66, 2.71, 39.07], [-1.27, 3.48, 38.83], [-13.42, 3.45, 38.81], [-2.28, 1.22, 37.68], [-4.98, 1.24, 37.67], [-14.79, 0.47, 37.44], [-3.6, 3.31, 36.7], [-14.82, 2.65, 36.51], [-3.62, 1.01, 35.77], [-1.27, 0.28, 35.52], [-13.43, 0.26, 35.53], [-2.3, 2.5, 34.38], [-4.99, 2.5, 34.4], [-14.75, 3.26, 34.15], [-3.67, 0.4, 33.41], [-14.75, 1.08, 33.21], [-3.66, 2.71, 32.48], [-1.32, 3.49, 32.25], [-13.44, 3.49, 32.25], [-2.31, 1.25, 31.01], [-4.99, 1.26, 31.01], [-14.84, 0.49, 30.88], [-3.67, 3.26, 30.0], [-14.81, 2.63, 29.95], [-3.65, 1.34, 29.0], [-1.19, 0.21, 28.88], [-13.45, 0.18, 29.05], [-2.2, 2.4, 27.73], [-5.11, 2.42, 27.73], [-14.64, 3.26, 27.69], [-14.38, 1.04, 26.57]], "largest_force_eV_per_A": 0.101}, "notes_on_the_results": {"warnings": ["BiF₃'s bare levels, and so the dipole, are those of its partly filled plane, and may be far from a real surface's. So may the line-up, where the crystals hardly bond.", "The joined cell has rearranged, moving an atom of H in GaO₂H by 1.3 Å, and another search could end elsewhere.", "The comparison with measurements had no search of the whole zone, and took every spin–orbit shift from r²SCAN, so it doesn't test how the edges of BiF₃ are found here."]}, "run_times": ["structure search with the learned potential PET-MAD and D3 (256 atoms): 801 s on 16 vCPUs (Intel Xeon).", "r²SCAN+rVV10 potentials and edges of a bulk crystal in our DFT code, 2 runs (16 atoms): 6 to 7 s each on 16 vCPUs (AMD EPYC, Intel Xeon).", "HSE06 band edges of a bulk crystal in our DFT code, 2 runs (16 atoms): 7 to 12 s each on 16 vCPUs (AMD EPYC, Intel Xeon).", "r²SCAN+rVV10 relaxation of a slab in our DFT code, 5 runs (96 to 256 atoms): 194 to 1,274 s each on 16 vCPUs (Intel Xeon).", "r²SCAN+rVV10 single point of a slab in our DFT code, 5 runs (96 to 256 atoms): 70 to 462 s each on 16 vCPUs (Intel Xeon).", "HSE06 band edges of GaO₂H, at listed points and over the zone, in our DFT code (16 atoms): 12 s on 16 vCPUs (Intel Xeon).", "HSE06 band edges of BiF₃, at listed points and over the zone, in our DFT code (16 atoms): 13 s on 16 vCPUs (AMD EPYC).", "HSE06 band edges of BiF₃ over the zone, without and with spin–orbit coupling, each started from r²SCAN, in our DFT code (16 atoms): 72 s on 16 vCPUs (Intel Xeon)."]}